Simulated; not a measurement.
{"formula": "Ba3Ru(CN)3", "space_group": "P6_3/m", "property": "phonon-limited electrical resistivity", "method": {"name": "An attempt at harmonic phonons and their coupling to the electrons by linear response in r²SCAN, without spin–orbit coupling, and then at the Boltzmann equation, whose result our own script scales to the converged plasma energy", "program": "dft"}, "notes": ["The DFT code relaxed the crystal again in r²SCAN, where its volume is the same. Linear response gave its harmonic phonons and their coupling to the electrons, on a mesh that stands for a supercell 12 Å wide. The electrons' smearing of 0.4 eV, with which the phonons were calculated, can hide a weak charge-density wave. For the sums over the Fermi surface, the phonons and their coupling were interpolated onto a much denser mesh."], "caution": "Some of these results are doubtful; see the notes after them.", "values": {"resistivity_300K_microohm_cm": null}, "structure": {"cell": {"a": 9.286, "c": 5.777}, "sites": [["Ba", "6h", 0.3827, 0.0745, 0.25], ["Ru", "2c", "1/3", "2/3", 0.25], ["C", "6h", 0.1455, 0.697, 0.25], ["N", "6h", 0.0234, 0.716, 0.25]], "relaxed_in": "r²SCAN", "starting_structure": "a guess, made by putting other elements into another crystal's structure, and relaxing or resizing it with learned potentials"}, "ground_state": {"method": "r²SCAN", "program": "dft", "energy_above_hull_meV_per_atom": 0, "magnetic_order": "none"}, "notes_on_the_results": {"notes": ["No value is given. It is a semimetal or a poor metal, with a plasma energy of 1.5 eV in r²SCAN, whose few carriers depend too much on the functional and the mesh.", "The run's numbers follow all the same. They may be far off.", "By the Boltzmann equation, phonons give a perfect crystal 176 μΩ cm at 300 K, as the inverse of its mean conductivity. It is 698 in the plane of a and b, and 70.7 along c.", "Carriers, in r²SCAN: a plasma energy of 1.49 eV, 0.20 states per eV per atom at the Fermi level, and a root mean square speed of 0.30 × 10⁶ m/s. The plasma energy is a root mean square over directions. It is 0.670 in the plane of a and b, and 2.40 along c.", "Scattering: λ = 0.32, and λ_tr = 0.34 with each collision counted by how much it turns the current. Half of λ_tr comes from phonons under 10.9 meV. The lifetime, by Drude's formula, is 12.5 fs.", "In μΩ cm, the resistivity is 1207 λ_tr over the square of the plasma energy in eV, times 0.93 for how fully 300 K excites the phonons, and times 1.01 for the rest: the current favours the states that scatter least, and the bands change within kT of the Fermi level. With only the temperature and the phonons' excitation changed, as in Ziman's formula, it rises by 0.353% per K at 300 K, and falls to 35.6 μΩ cm at 77 K, where that formula errs high. Half of the resistivity at 77 K comes from phonons under 7.1 meV.", "The mean free path, weighted by the current, is 4.48 nm. A square wire 8 nm wide along c, the best of three directions at right angles, would have 87.3 μΩ cm, if its walls scatter every electron diffusely. Wires in other directions may differ: in our two tests on cubic metals, they gave up to 7% more in NiAl, and about twice as much in ReO₃.", "By Drude's formula, the resistivity is scaled from the plasma energy on the Fermi surface's mesh to the converged one. The mean free path isn't scaled, and its change with the mesh isn't given. With an eighth of the points on the mesh for the Fermi surface, the resistivity comes out 2% lower, and changes by up to 2% along single directions, and the wire's differs by 2%. The full mesh's density of states is within 3% of the converged one. The phonons' own mesh wasn't refined."], "on_the_method": {"known_error": "In our tests it gave 0.35 to 1.6 times the measured resistivities of 37 compounds, and typically 0.85 times. Those runs had passed the checks that this one failed."}}, "run_times": {"this_property": ["r²SCAN single point (20 atoms, 36 k-points): 16 s on 4 vCPUs (Intel Xeon).", "r²SCAN single point (20 atoms, 243 k-points): 4 s on 16 vCPUs (AMD EPYC).", "r²SCAN relaxation (20 atoms, 112 k-points, 4 steps): 23 s on 16 vCPUs (Intel Xeon).", "r²SCAN DFPT electron–phonon coupling with its ground state, Boltzmann resistivity and Eliashberg equations (20 atoms, 6×6×6 k-mesh, 2×2×2 q-mesh, 14×14×14 fine k- and q-mesh): 17 min on 60 vCPUs (AMD EPYC).", "Together these used 17 vCPU-hours."]}}